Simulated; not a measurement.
{"reaction": "AlH(CH3)2 + AlI3 → AlH(CH3)I + Al(CH3)I2", "what": "Exchange of ligands in the gas: CH3 on Al changes places with I on the Al of AlI3.", "about": "One reaction of two uncharged molecules in the gas. The first is a precursor for atomic layer or chemical vapour deposition, a fragment of one or the product of its earlier exchanges, and the other a co-reactant, etchant, by-product or radical that it may meet. Such reactions run where doses overlap, and are only analogues of those on a surface. The reaction was listed by rule, so the same pair may react faster in another way, and its molecules may never have been made. Each is taken as a monomer, though some, such as BH3 and many of Al's, dimerise. Formulas show which atoms are joined, and no multiple bonds.", "method": {"program": "PySCF 2.15.1, in Gaussian basis sets with density fitting. Elements beyond Kr have scalar-relativistic core potentials, and lighter ones no relativity.", "search": "The learned potential OrbMol-v2 searched each molecule's shapes, conformers and spins. It sought the path from random guesses with the bonds half made, and by drawing the free molecules together, and followed each saddle down on both sides. Isomers of one complex are taken to interconvert freely.", "structures": "The lowest few forms of each molecule and the lowest path's saddles were relaxed in ωB97X-D3(BJ), in def2-TZVP with def2-SVP on C and H. So were that path's intermediates, and the reactants' complex and the deepest one where the potential binds them by over 34 kJ/mol, in one whole spin. That functional also gave the harmonic vibrations (by finite differences), the dipoles, the Mayer bond orders and the Hirshfeld charges, whose free atoms are spherical, spin-restricted Hartree–Fock ones.", "energies": "Single points on those structures in def2-TZVPD, with no counterpoise correction. ωB97M-V is the main method, and each molecule has the spin that is lowest in it. Open shells are unrestricted, and so is a singlet saddle, pair's complex or molecule with a partly filled d shell, where ωB97X-D3(BJ) finds that lower. Those states were tested for stability only in that functional, from which the others start. The d⁰ molecules of Cr, Ru and Os were tested too, unless a doubt says otherwise, but are taken as open shells only where all four functionals prefer that by 8 kJ/mol or more, since exact exchange favours it. Other singlet molecules are restricted and untested. r²SCAN has no exact exchange, and usually puts barriers too low. Spin–orbit coupling is left out, but for the levels of free O, OH and halogen atoms, which are from separate first-order PBE0 runs in our DFT code.", "CCSD(T)": "On restricted Hartree–Fock orbitals with a frozen core, in def2-TZVPP, plus MP2's change on going to def2-QZVPP. It isn't extrapolated to a complete basis. Transition metals' outer s and p shells, and the d shells of Ga to Br and In to I, are correlated in these valence bases with no counterpoise correction, which overbinds their saddles and complexes (by up to 26 kJ/mol, or 39%, in a few tests in MP2).", "thermal_terms": "Ideal gases at 1 bar, of rigid rotors with unscaled harmonic vibrations, each in one conformer. The entropy of modes under about 100 cm⁻¹ is damped by Grimme's formula. All the methods share these terms.", "rates": "Transition-state theory from the free reactants over each saddle, with Eckart's tunnelling. That is in series with their meeting, as hard spheres 5 Å across, and with the products' parting, by detailed balance with such a meeting (or for a single product, with its falling apart at kT/h). They're forward rates, in the limit of high pressure, with any complex in a steady state. An error of 10 kJ/mol changes one eightfold at 300 °C. The shared entropies' error can be tenfold too, and isn't in the spread."}, "known_errors": ["Against measurements on small molecules, ωB97M-V missed three of our five marks. Its reaction enthalpies are off by 7 kJ/mol on average (8%) in 27 cases with no transition metal, which passed, and by 20 (24%) in 14 with one, which missed. Its 16 rates of abstraction are off threefold on average, which passed. Its 12 other rates are off twentyfold, and their changes between like cases by 106%, which missed. The worst are its only two of transition metals: Ti(NMe2)4 with NH3 is ten million times too slow, for no known reason, and Fe(CO)4 with H2, which changes spin, 20,000 times too fast. Its 20 activation energies are off by 7 kJ/mol (42%), which missed. In that order CCSD(T), which lacks that Ti case, is off by 6%, 16%, elevenfold, eightfold and 21%. Four more cases have no calculated rate. Nearly all the rates are of silanes and germanes, and none is of Mo, W, Ru, Rh or Ir, nor of an exchange between centres, a silylation, an addition to an oxo or a transfer of O.", "In 47 random cases with a rate, most of them small, a separate search from other random starts gave one over ten times higher in 1 (2%), by 300,000 times, and over ten times lower in 2.", "DFT refines only the potential's lowest saddle for a stage, unless that fails. "], "molecules": {"AlH(CH3)2": {"spin": "singlet", "reacting_bonds": ["Al–C 1.95 Å, order 1.06"], "charges_e": ["Al +0.55"], "dipole_D": 0.75, "symmetry_number": 2}, "AlI3": {"spin": "singlet", "reacting_bonds": ["Al–I 2.43 Å, order 1.29"], "charges_e": ["Al +0.35"], "dipole_D": 0.01, "symmetry_number": 6}, "AlH(CH3)I": {"spin": "singlet", "reacting_bonds": ["Al–I 2.46 Å, order 1.16"], "charges_e": ["Al +0.49"], "dipole_D": 1.85, "symmetry_number": 1}, "Al(CH3)I2": {"spin": "singlet", "reacting_bonds": ["Al–C 1.93 Å, order 1.14"], "charges_e": ["Al +0.44"], "dipole_D": 1.76, "symmetry_number": 2}}, "reaction_enthalpy_at_298_K_kJ_mol": {"ωB97M-V": -26.3, "PW6B95-D3(BJ)": -23.5, "PBE0-D3(BJ)": -25.3, "r²SCAN-D4": -26.2, "CCSD(T)": -24.4, "range": "2.8 kJ/mol, 11% of their mean size", "signs": "agree"}, "of_which_zero_point_kJ_mol": 1.6, "reaction_entropy_at_298_K_J_mol_K": 24.1, "ωB97M-V_reaction_free_energy_at_1_bar_kJ_mol": {"100 °C": -35.5, "200 °C": -38.3, "300 °C": -41.1, "400 °C": -44.0}, "paths": [{"whole_spin": "singlet", "tries": 64, "path": "The lowest found. A lower one may exist.", "stages": [{"no_barrier": "On the potential the free reactants can fall together into an intermediate with both the old and the new bonds with no barrier. ωB97X-D3(BJ) single points at 20 places on that approach, from +2 to -141 kJ/mol over those molecules in their lowest spins, show none over 4 kJ/mol, though one between two of them wouldn't show, and that functional and basis tend to bind more than ωB97M-V does."}, {"no_barrier": "On the potential the free products can fall together into an intermediate with both the old and the new bonds with no barrier. ωB97X-D3(BJ) single points at 23 places on that approach, from +2 to -116 kJ/mol over those molecules in their lowest spins, show none over 4 kJ/mol, though one between two of them wouldn't show, and that functional and basis tend to bind more than ωB97M-V does."}], "lowest_complexes_found": [{"what": "the products' complex", "enthalpy_over_the_free_reactants_at_298_K_kJ_mol": {"ωB97M-V": -144.1, "PW6B95-D3(BJ)": -152.6, "PBE0-D3(BJ)": -156.0, "r²SCAN-D4": -149.7, "range": "11.9 kJ/mol, 8% of their mean size", "signs": "agree"}, "entropy_at_298_K_J_mol_K": -170.1, "parting": ["Al–C 4.15 Å, order 0.00", "Al–I 4.40 Å, order 0.00"], "forming": ["Al–I 2.46 Å, order 1.17", "Al–C 1.93 Å, order 1.17"], "other_bonds_between_the_two": ["Al–Al 2.84 Å, order 0.20", "Al–I 2.62 Å, order 0.68", "H–Al 1.70 Å, order 0.47"], "charge_on_the_first_reactants_atoms_e": -0.04}, {"what": "the reactants' complex", "enthalpy_over_the_free_reactants_at_298_K_kJ_mol": {"ωB97M-V": -134.7, "PW6B95-D3(BJ)": -143.6, "PBE0-D3(BJ)": -146.4, "r²SCAN-D4": -139.4, "range": "11.7 kJ/mol, 8% of their mean size", "signs": "agree"}, "entropy_at_298_K_J_mol_K": -171.2, "parting": ["Al–C 1.94 Å, order 1.16", "Al–I 2.58 Å, order 0.77"], "forming": ["Al–I 2.67 Å, order 0.57", "Al–C 4.01 Å, order 0.00"], "other_bonds_between_the_two": ["Al–Al 2.84 Å, order 0.20", "H–Al 1.67 Å, order 0.53"], "charge_on_the_first_reactants_atoms_e": 0.01}, {"what": "an intermediate with both the old and the new bonds", "enthalpy_over_the_free_reactants_at_298_K_kJ_mol": {"ωB97M-V": -99.7, "PW6B95-D3(BJ)": -106.6, "PBE0-D3(BJ)": -109.5, "r²SCAN-D4": -100.5, "range": "9.8 kJ/mol, 9% of their mean size", "signs": "agree"}, "entropy_at_298_K_J_mol_K": -183.6, "parting": ["Al–C 2.16 Å, order 0.52", "Al–I 2.59 Å, order 0.75"], "forming": ["Al–I 2.64 Å, order 0.61", "Al–C 2.06 Å, order 0.76"], "other_bonds_between_the_two": ["Al–Al 2.82 Å, order 0.16"], "charge_on_the_first_reactants_atoms_e": 0.04}]}], "rates": {"no_saddle": "The methods enter only by the reaction's free energy, so their agreement says nothing of the rate's error.", "°C": [100, 200, 300, 400], "log10_rate_constant_cm3_per_molecule_and_s": {"hard spheres": [-9.5, -9.5, -9.4, -9.4]}, "ωB97M-V_log10_chance_per_collision": [0.0, 0.0, 0.0, 0.0], "ωB97M-V_limited_at_300_°C_by": "the reactants' meeting, so this is only a ceiling, and the need to line up can make the real rate far lower"}, "run_times": ["search over shapes, conformers and spins, with the learned potential OrbMol-v2, 4 runs (4 to 10 atoms): 13 to 17 s each on 4 vCPUs (AMD EPYC, Intel Xeon).", "ωB97X-D3(BJ) relaxations and vibrations, and single points in four functionals, in PySCF, 2 runs (7 to 10 atoms): 94 to 106 s each on 4 vCPUs (AMD EPYC).", "ωB97X-D3(BJ) relaxations and vibrations, and single points in four functionals, in PySCF, 2 runs (4 to 7 atoms): 127 to 143 s each on 8 vCPUs (AMD EPYC).", "search for a reaction's path, with the learned potential OrbMol-v2 (14 atoms): 362 s on 16 vCPUs (AMD EPYC).", "ωB97X-D3(BJ) single points along a path, in PySCF, 2 runs (14 atoms): 565 to 821 s each on 8 vCPUs (AMD EPYC, Intel Xeon).", "ωB97X-D3(BJ) relaxation of a complex, its vibrations, and single points in four functionals, in PySCF, 3 runs (14 atoms): 1,424 to 1,899 s each on 8 vCPUs (AMD EPYC).", "CCSD(T) in a triple-zeta basis, and MP2 in that and a quadruple-zeta one, in PySCF (10 atoms): 158 s on 4 vCPUs (AMD EPYC).", "CCSD(T) in a triple-zeta basis, and MP2 in that and a quadruple-zeta one, in PySCF, 3 runs (4 to 7 atoms): 110 to 289 s each on 8 vCPUs (AMD EPYC, Intel Xeon)."]}